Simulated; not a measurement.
{"formula": "Ti6AgBi2", "space_group": "P-62m", "property": "Bader charges", "method": {"name": "r²SCAN, with Bader's analysis of the density", "program": "our DFT code", "known_error": "In our tests on over 100 crystals, our DFT code's and VASP's mean charges of an element differed by 0.01 e in the median, and by about 0.3 e at most, in perchlorates, where our DFT code's match a calculation with all the electrons."}, "notes": ["Sites are numbered by element in the order of the structure's list, and are given only where an element's atoms differ by 0.05 e or more.", "A Bader charge is not an oxidation state: in a salt it's usually smaller, and in an alloy it also counts how the atoms share the space.", "Our own script averages the atoms' charges, and gives any maximum of the density on a bond between two like atoms of a non-metal or metalloid to those atoms.", "Electrons between the atoms, as in an electride, count as an atom's unless the density has a maximum there.", "The values leave out spin–orbit coupling."], "caution": "The crystal's structure or ground state is in some doubt; see the notes after the results.", "values": {"mean_charges_e": {"Ti": 0.97, "Ag": -2.28, "Bi": -1.76}, "charges_of_unlike_sites_e": {"Ti1": 0.93, "Ti2": 1.01}, "mean_basin_volumes_Å3": {"Ti": 13.9, "Ag": 26.3, "Bi": 31.8}}, "structure": {"cell": {"a": 7.401, "c": 3.657}, "sites": [["Ti", "3f", 0.3956, 0, 0], ["Ti", "3g", 0.752, 0, 0.5], ["Ag", "1a", 0, 0, 0], ["Bi", "2d", "1/3", "2/3", 0.5]], "relaxed_in": "r²SCAN", "starting_structure": "a guess, made by putting other elements into a known structure and scaling its cell"}, "ground_state": {"method": "r²SCAN", "program": "our DFT code", "energy_above_hull_meV_per_atom": 143, "magnetic_order": "antiferromagnetic", "kind_of_order_is_decided_in_this_method": false}, "notes_on_the_results": {"notes": ["The remaining notes are on the crystal's structure and ground state.", "The magnetic order is undecided, since the lowest states are too close to rank with confidence. DFT often gives a metal weak moments that the real one lacks, so this one's may not be real."]}, "run_times": {"this_property": ["Our DFT code, r²SCAN single point with Bader charges (18 atoms, 336 k-points, spin-polarised): 3.2 min on 16 vCPUs (AMD EPYC)."]}}